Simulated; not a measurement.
{"title": "Diffusion of Mg through MoSi₂, as an interstitial", "series": ["Guests in MoSi₂, between the sites", "Mg in silicides, between the sites"], "method": "Plane-wave PAW DFT in our DFT code, in a neutral periodic cell of the ideal crystal, of fixed size, at 0 K, with no zero-point energy or spin–orbit coupling. The learned potential PET-OMat-S 1.0 proposed starting structures, and gives none of the values. r²SCAN relaxed them with quicker settings: a 2×2×2 k-mesh, a smearing of 0.2 eV, coarser grids, larger cores for a host's late metals, and plane waves that fade out around 390 eV. r²SCAN's energies are single points at those structures, on a 5×5×5 mesh (interpolated from a coarser one) with that cutoff at 450 eV and a search for lower electronic and magnetic states, and are extrapolated from a smearing of 0.1 eV to none. PBEsol, RPBE and optB86b-vdW gave single points on the coarse mesh, with spin only where r²SCAN has moments and with those structures stretched to each one's own lattice, and take r²SCAN's correction for the mesh.", "search": "Since a low form had been set aside, a wider search let a displaced atom go about 6.2 Å from the guest, in place of 4.7. That one is kept, and with the quicker settings its highest saddle lay 0.48 eV lower in r²SCAN. In it the potential found 8 forms and tried 78 paths between them. Over all the searches, r²SCAN made 23 relaxations, screened the saddles that could matter by single points, and made 13 climbing-image elastic bands, from bent starts. No saddle's vibrations were calculated. The search lets the guest push out a host atom that stays near, but adds no other defect to the ideal crystal. This is diffusion through the perfect lattice, while in a real film grain boundaries are often much faster.", "definitions": "The migration barrier is the highest saddle of the lowest path found on which the guest can travel without end, over the defect's lowest form. The highest saddle over the guest's own element is the solution energy plus the barrier. The guest comes from hexagonal close-packed Mg. A relaxation volume is by how much the defect would swell the crystal at a fixed shape (which the bulk modulus also assumes), and directions are on the conventional cell's three axes.", "known_errors": "Interstitials' barriers in compounds haven't been checked against measurements. In tests, a final mesh 1.6 times as dense moved 9 barriers by 0.01 eV on average (0.4% of their size, and 0.03 eV at most), and 21 vacancies' formation energies by 0.03 eV on average (1.4% of their size, and 0.13 eV at most). Cells of twice the size moved 14 barriers by 0.09 eV on average (3.0% of their size, and 0.39 eV at most), and 12 vacancies' formation energies by 0.07 eV on average (2.3% of their size, and 0.29 eV at most). VASP in our DFT code's place moved 7 barriers by 0.01 eV on average (0.3% of their size, and 0.02 eV at most), and 4 vacancies' formation energies by 0.01 eV on average (0.3% of their size, and 0.02 eV at most). The search can miss a lower path or form. Of 53 routes that a test searched again, twice as hard and with other potentials, 4 ended with a saddle or a resting form over 0.1 eV lower, and 2 with one that much higher, by up to 23% of the barrier. ", "host": {"name": "MoSi₂", "structure": "tetragonal MoSi₂ type", "space_group": "I4/mmm (139)", "r²SCAN lattice constants, Å": [3.202, 3.202, 7.819], "r²SCAN bulk modulus, GPa": 219, "supercell": "192 sites, at least 15.01 Å from their images", "formation energy, eV per atom": {"r²SCAN": -0.47, "PBEsol": -0.6, "RPBE": -0.46, "optB86b-vdW": -0.46}, "r²SCAN mean Bader charges, e": {"Mo": 0.15, "Si": -0.08}, "r²SCAN chemical potentials, in eV from the pure elements'": {"Mo-rich": {"Mo": 0.0, "Si": -0.71}, "Si-rich": {"Mo": -1.41, "Si": 0.0}}}, "values": {"migration barrier, eV": {"r²SCAN": 1.91, "PBEsol": 1.95, "RPBE": 1.85, "optB86b-vdW": 1.83}, "solution energy, eV": {"r²SCAN": 5.85, "PBEsol": 6.01, "RPBE": 5.69, "optB86b-vdW": 5.59}, "highest saddle over the guest's own element, eV": {"r²SCAN": 7.76, "PBEsol": 7.96, "RPBE": 7.53, "optB86b-vdW": 7.42}, "directions": "That barrier is for travel within the (0 0 1) plane or any equivalent.", "migration barrier in all three dimensions (an upper bound), eV": {"r²SCAN": 3.71, "PBEsol": 3.67, "RPBE": 3.51, "optB86b-vdW": 3.51}, "agreement": "r²SCAN, PBEsol, RPBE and optB86b-vdW put the migration barrier from 1.83 to 1.95 eV, a spread of 6% of r²SCAN's value."}, "rates": {"about": "Each is log₁₀ of a rate in s⁻¹, as ν exp(−E/kT) with that functional's energy. ν is 5.8 THz, the frequency in a sine-shaped well of the limiting hop's r²SCAN height, length and mass. That leaves out the entropy and the number of equivalent hops, which can add two or more decades, and an error of 0.1 eV is 0.75 decades at 400 °C.", "one interstitial's passages over the highest saddle": {"100 °C": {"r²SCAN": -13.0, "PBEsol": -13.6, "RPBE": -12.2, "optB86b-vdW": -11.9}, "400 °C": {"r²SCAN": -1.5, "PBEsol": -1.9, "RPBE": -1.1, "optB86b-vdW": -0.9}, "800 °C": {"r²SCAN": 3.8, "PBEsol": 3.6, "RPBE": 4.1, "optB86b-vdW": 4.2}}}, "the lowest form, in r²SCAN": {"form": "The guest is on a site of Si, 0.07 Å from its centre. An atom of Si (4.9 Å from the guest) lies off the sites, 2.19 Å from an atom of Si.", "guest's nearest atoms' distances, Å": {"Si": [2.6, 2.6, 2.6, 2.68, 2.68, 2.73, 3.09, 3.18, 3.18], "Mo": [2.67, 2.67, 2.68, 2.74, 2.74]}, "guest's moment, μB": 0.0, "relaxation volume, Å³": 23.5, "atoms around the guest (x y z from it, Å)": "Si 0.00 0.02 -2.60; Si 1.61 -1.55 1.33; Si -1.61 -1.55 1.33; Mo -1.66 -1.59 -1.37; Mo 1.66 -1.59 -1.37; Mo 0.00 0.07 2.68; Si 1.67 1.60 1.36; Si -1.67 1.60 1.36; Si 0.00 2.73 -0.06; Mo -1.68 1.67 -1.39; Mo 1.68 1.67 -1.39; Si 0.00 -3.09 -0.04; Si -3.18 0.04 -0.04; Si 3.18 0.04 -0.04"}, "the highest saddle, in r²SCAN": {"on a hop in which": "the guest moves 2.07 Å, an atom of Si moves 1.71 Å and an atom of Si moves 1.71 Å", "guest's nearest atoms' distances, Å": {"Si": [2.23, 2.23, 2.23, 2.24], "Mo": [2.54, 2.54, 2.6, 2.66]}, "guest's Bader charge, e": 1.49, "guest's Bader volume, Å³": 4.1, "guest's moment, μB": 0.0, "relaxation volume, Å³": 23.8, "atoms around the guest (x y z from it, Å)": "Si 2.06 -0.09 0.83; Si -2.06 -0.09 0.83; Si 0.00 2.16 -0.56; Si 0.00 -2.15 -0.62; Mo -1.68 -0.09 -1.90; Mo 1.68 -0.09 -1.90; Mo 0.00 1.59 2.05; Mo 0.00 -1.71 2.04; Si 0.00 1.50 -3.11"}, "path": {"about": "Energies here are r²SCAN's with the quicker settings, over form A, which is the lowest with the final ones. These hops can be repeated without end, and each round advances the guest by 1.6 Å along [0 1 0] on average.", "forms": {"A": {"energy, eV": 0.0, "form": "The guest is on a site of Si, 0.07 Å from its centre. An atom of Si (4.9 Å from the guest) lies off the sites, 2.19 Å from an atom of Si."}, "B": {"energy, eV": 0.07, "form": "The guest is on a site of Si, 0.51 Å from its centre. An atom of Si (2.3 Å from the guest) lies off the sites, 2.17 Å from an atom of Si."}}, "hops": [{"from": "B", "to": "B", "in which": "an atom of Si moves 1.77 Å and an atom of Si moves 1.77 Å", "top, eV": 1.91}, {"from": "B", "to": "B", "in which": "the guest moves 2.07 Å, an atom of Si moves 1.71 Å and an atom of Si moves 1.71 Å", "top, eV": 1.91}]}, "run_times": ["r²SCAN relaxation of the perfect supercell, in our DFT code (192 atoms): 129 s on 16 vCPUs (AMD EPYC).", "r²SCAN single points at the full cutoff, on the fine mesh with a search for lower electronic states, and on the coarse mesh, in our DFT code, 6 runs (192 to 193 atoms): 718 to 3,093 s each on 32 vCPUs (AMD EPYC, Intel Xeon).", "single points in PBEsol, RPBE, optB86b-vdW, in our DFT code, 2 runs (192 to 193 atoms): 216 to 2,151 s each on 8 vCPUs (AMD EPYC, Intel Xeon).", "relaxations of a reference crystal or molecule in each functional, in our DFT code, 8 runs (1 to 8 atoms): 5 to 59 s each on 8 vCPUs (AMD EPYC).", "a search for forms and paths with the learned potential PET-OMat-S 1.0, which only proposes structures, 2 runs (193 atoms): 1,734 to 1,845 s each on 8 vCPUs (Intel Xeon).", "a stretch of the search for the lowest path, which is many r²SCAN relaxations and elastic bands, in our DFT code, 7 runs (193 atoms): 658 to 3,606 s each on 16 vCPUs (AMD EPYC, Intel Xeon)."]}